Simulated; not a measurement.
{"series": "Wet etching by F⁻, with 2 further water molecules: Si(SiH₃)–SiH₃, with H or OH on the centre", "what_changes": "the number of OH groups on the centre", "about": "These values are gathered from the members' own records, and the series may have further members that aren't given here. A pair of members is compared in the methods that have both. The methods disagree on it if two put it in opposite orders, each by more than any stated margin, and it's otherwise too close to tell if one is within that margin. Signs are counted likewise. A percentage is null where the mean size is within the margin. Agreement between methods doesn't show that they're right.", "quantities": [{"quantity": "the free-energy barrier at 25 °C, in kJ/mol, as the largest rise from the separate reactants, their complex or an intermediate", "methods_and_checks": ["Each cluster is a free molecule, whose name gives the bond that breaks after a dash, or as atoms 1 and 2 of its SMILES, and one step's rate isn't a film's etch rate. The functionals' values are def2-TZVPD single points by PySCF 2.15.1, in SMD water unless another continuum is named, on B3LYP-D4's structures, which a learned potential proposed, and with B3LYP-D4's vibrations. Any CCSD(T) is Psi4 1.11's DLPNO, with MP2's correction to the basis limit and ωB97M-V's solvation. The separate reactants are the cluster alone, and the etchant with its waters, each at 1 mol/L but for water, which is pure. Every method's barrier is along the path whose top is the lowest found by ωB97M-V, though it may start from a minimum beside that path, and every method's highest free energy is on that same path, which needn't be the lowest by the other methods. These calculations missed their check against measurements. ωB97M-V's barriers are 13 kJ/mol (17%) off on average for molecules in water, and order 49 of 53 clearly different pairs rightly, but its differences are about as far off as the measured ones are large. Against films' etch rates it's 27 kJ/mol (30%) off for Si, Ge and their compounds, and 44 (54%) too low for metals' oxides. It orders only 24 of 35 clear pairs of films rightly, and wrongly makes nitride faster than silica in dilute HF, and Ge slower than Si in H₂O₂."], "members": [{"member": "SiH₂(SiH₃)–SiH₃", "note": "Associative. Its record lists a doubt.", "ωB97M-V": 80.7, "PBE0-D3(BJ)": 94.9, "r²SCAN-D4": 90.2, "LC-ωPBE-D3(BJ)": 106.6, "CCSD(T)": 91.3, "ωB97M-V in C-PCM": 77.7}, {"member": "Si(SiH₃)(OH)₂–SiH₃", "note": "Associative.", "ωB97M-V": 28.5, "PBE0-D3(BJ)": 38.3, "r²SCAN-D4": 35.0, "LC-ωPBE-D3(BJ)": 49.8, "CCSD(T)": 35.7, "ωB97M-V in C-PCM": 27.0}], "agreement": {"margin": 4.0, "all methods": {"on_each_member's_sign": {"agree": 2, "disagree": 0}, "on_each_pair's_order": {"agree": 1, "disagree": 0}}, "PBE0-D3(BJ) against ωB97M-V": {"on_each_member's_sign": {"agree": 2, "disagree": 0}, "on_each_pair's_order": {"agree": 1, "disagree": 0}, "mean_difference": 12.0, "mean_absolute_difference_as_percent_of_the_mean_size": 22.0, "mean_absolute_difference_in_changes_between_members_as_percent_of_their_mean_size": 8.4}, "r²SCAN-D4 against ωB97M-V": {"on_each_member's_sign": {"agree": 2, "disagree": 0}, "on_each_pair's_order": {"agree": 1, "disagree": 0}, "mean_difference": 8.0, "mean_absolute_difference_as_percent_of_the_mean_size": 14.7, "mean_absolute_difference_in_changes_between_members_as_percent_of_their_mean_size": 5.7}, "LC-ωPBE-D3(BJ) against ωB97M-V": {"on_each_member's_sign": {"agree": 2, "disagree": 0}, "on_each_pair's_order": {"agree": 1, "disagree": 0}, "mean_difference": 23.6, "mean_absolute_difference_as_percent_of_the_mean_size": 43.2, "mean_absolute_difference_in_changes_between_members_as_percent_of_their_mean_size": 8.8}, "CCSD(T) against ωB97M-V": {"on_each_member's_sign": {"agree": 2, "disagree": 0}, "on_each_pair's_order": {"agree": 1, "disagree": 0}, "mean_difference": 8.9, "mean_absolute_difference_as_percent_of_the_mean_size": 16.3, "mean_absolute_difference_in_changes_between_members_as_percent_of_their_mean_size": 6.5}, "ωB97M-V in C-PCM against ωB97M-V": {"on_each_member's_sign": {"agree": 2, "disagree": 0}, "on_each_pair's_order": {"agree": 1, "disagree": 0}, "mean_difference": -2.25, "mean_absolute_difference_as_percent_of_the_mean_size": 4.1, "mean_absolute_difference_in_changes_between_members_as_percent_of_their_mean_size": 2.9}}}, {"quantity": "the path's highest free energy above the separate reactants at 25 °C, in kJ/mol", "methods_and_checks": ["Each cluster is a free molecule, whose name gives the bond that breaks after a dash, or as atoms 1 and 2 of its SMILES, and one step's rate isn't a film's etch rate. The functionals' values are def2-TZVPD single points by PySCF 2.15.1, in SMD water unless another continuum is named, on B3LYP-D4's structures, which a learned potential proposed, and with B3LYP-D4's vibrations. Any CCSD(T) is Psi4 1.11's DLPNO, with MP2's correction to the basis limit and ωB97M-V's solvation. The separate reactants are the cluster alone, and the etchant with its waters, each at 1 mol/L but for water, which is pure. Every method's barrier is along the path whose top is the lowest found by ωB97M-V, though it may start from a minimum beside that path, and every method's highest free energy is on that same path, which needn't be the lowest by the other methods. These calculations missed their check against measurements. ωB97M-V's barriers are 13 kJ/mol (17%) off on average for molecules in water, and order 49 of 53 clearly different pairs rightly, but its differences are about as far off as the measured ones are large. Against films' etch rates it's 27 kJ/mol (30%) off for Si, Ge and their compounds, and 44 (54%) too low for metals' oxides. It orders only 24 of 35 clear pairs of films rightly, and wrongly makes nitride faster than silica in dilute HF, and Ge slower than Si in H₂O₂."], "members": [{"member": "SiH₂(SiH₃)–SiH₃", "ωB97M-V": 80.7, "PBE0-D3(BJ)": 94.9, "r²SCAN-D4": 90.2, "LC-ωPBE-D3(BJ)": 106.6, "CCSD(T)": 91.3, "ωB97M-V in C-PCM": 77.7}, {"member": "Si(SiH₃)(OH)₂–SiH₃", "ωB97M-V": 28.5, "PBE0-D3(BJ)": 36.2, "r²SCAN-D4": 27.7, "LC-ωPBE-D3(BJ)": 49.8, "CCSD(T)": 35.7, "ωB97M-V in C-PCM": 25.3}], "agreement": {"margin": 4.0, "all methods": {"on_each_member's_sign": {"agree": 2, "disagree": 0}, "on_each_pair's_order": {"agree": 1, "disagree": 0}}, "PBE0-D3(BJ) against ωB97M-V": {"on_each_member's_sign": {"agree": 2, "disagree": 0}, "on_each_pair's_order": {"agree": 1, "disagree": 0}, "mean_difference": 11.0, "mean_absolute_difference_as_percent_of_the_mean_size": 20.1, "mean_absolute_difference_in_changes_between_members_as_percent_of_their_mean_size": 12.5}, "r²SCAN-D4 against ωB97M-V": {"on_each_member's_sign": {"agree": 2, "disagree": 0}, "on_each_pair's_order": {"agree": 1, "disagree": 0}, "mean_difference": 4.35, "mean_absolute_difference_as_percent_of_the_mean_size": 9.4, "mean_absolute_difference_in_changes_between_members_as_percent_of_their_mean_size": 19.7}, "LC-ωPBE-D3(BJ) against ωB97M-V": {"on_each_member's_sign": {"agree": 2, "disagree": 0}, "on_each_pair's_order": {"agree": 1, "disagree": 0}, "mean_difference": 23.6, "mean_absolute_difference_as_percent_of_the_mean_size": 43.2, "mean_absolute_difference_in_changes_between_members_as_percent_of_their_mean_size": 8.8}, "CCSD(T) against ωB97M-V": {"on_each_member's_sign": {"agree": 2, "disagree": 0}, "on_each_pair's_order": {"agree": 1, "disagree": 0}, "mean_difference": 8.9, "mean_absolute_difference_as_percent_of_the_mean_size": 16.3, "mean_absolute_difference_in_changes_between_members_as_percent_of_their_mean_size": 6.5}, "ωB97M-V in C-PCM against ωB97M-V": {"on_each_member's_sign": {"agree": 2, "disagree": 0}, "on_each_pair's_order": {"agree": 1, "disagree": 0}, "mean_difference": -3.1, "mean_absolute_difference_as_percent_of_the_mean_size": 5.7, "mean_absolute_difference_in_changes_between_members_as_percent_of_their_mean_size": 0.4}}}]}